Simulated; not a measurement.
{"reaction": "Ir(CH2CHCH2)(CO)2 + H2O → IrH(CH2CHCH2)(OH)(CO)2", "what": "Oxidative addition in the gas: the metal inserts into the O–H bond of H2O.", "abbreviations": {"CH2CHCH2": "allyl"}, "about": "One reaction of two uncharged molecules in the gas. The first is a precursor for atomic layer or chemical vapour deposition, a fragment of one or the product of its earlier exchanges, and the other a co-reactant, etchant, by-product or radical that it may meet. Such reactions run where doses overlap, and are only analogues of those on a surface. The reaction was listed by rule, so the same pair may react faster in another way, and its molecules may never have been made. Each is taken as a monomer, though some, such as BH3 and many of Al's, dimerise. Formulas show which atoms are joined, and no multiple bonds.", "method": {"program": "PySCF 2.15.1, in Gaussian basis sets with density fitting. Elements beyond Kr have scalar-relativistic core potentials, and lighter ones no relativity.", "search": "The learned potential OrbMol-v2 searched each molecule's shapes, conformers and spins. It sought the path from random guesses with the bonds half made, and by drawing the free molecules together, and followed each saddle down on both sides. Isomers of one complex are taken to interconvert freely.", "structures": "The lowest few forms of each molecule and the lowest path's saddles were relaxed in ωB97X-D3(BJ), in def2-TZVP with def2-SVP on C and H. So were that path's intermediates, and the reactants' complex and the deepest one where the potential binds them by over 34 kJ/mol, in one whole spin. That functional also gave the harmonic vibrations (by finite differences), the dipoles, the Mayer bond orders and the Hirshfeld charges, whose free atoms are spherical, spin-restricted Hartree–Fock ones.", "energies": "Single points on those structures in def2-TZVPD, with no counterpoise correction. ωB97M-V is the main method, and each molecule has the spin that is lowest in it. Open shells are unrestricted, and so is a singlet saddle, pair's complex or molecule with a partly filled d shell, where ωB97X-D3(BJ) finds that lower. Those states were tested for stability only in that functional, from which the others start. The d⁰ molecules of Cr, Ru and Os were tested too, unless a doubt says otherwise, but are taken as open shells only where all four functionals prefer that by 8 kJ/mol or more, since exact exchange favours it. Other singlet molecules are restricted and untested. r²SCAN has no exact exchange, and usually puts barriers too low. Spin–orbit coupling is left out, but for the levels of free O, OH and halogen atoms, which are from separate first-order PBE0 runs in our DFT code.", "CCSD(T)": "On restricted Hartree–Fock orbitals with a frozen core, in def2-TZVPP, plus MP2's change on going to def2-QZVPP. It isn't extrapolated to a complete basis. Transition metals' outer s and p shells, and the d shells of Ga to Br and In to I, are correlated in these valence bases with no counterpoise correction, which overbinds their saddles and complexes (by up to 26 kJ/mol, or 39%, in a few tests in MP2).", "thermal_terms": "Ideal gases at 1 bar, of rigid rotors with unscaled harmonic vibrations, each in one conformer. The entropy of modes under about 100 cm⁻¹ is damped by Grimme's formula. All the methods share these terms.", "rates": "Transition-state theory from the free reactants over each saddle, with Eckart's tunnelling. That is in series with their meeting, as hard spheres 5 Å across, and with the products' parting, by detailed balance with such a meeting (or for a single product, with its falling apart at kT/h). They're forward rates, in the limit of high pressure, with any complex in a steady state. An error of 10 kJ/mol changes one eightfold at 300 °C. The shared entropies' error can be tenfold too, and isn't in the spread."}, "known_errors": ["Against measurements on small molecules, ωB97M-V missed three of our five marks. Its reaction enthalpies are off by 7 kJ/mol on average (8%) in 27 cases with no transition metal, which passed, and by 20 (24%) in 14 with one, which missed. Its 16 rates of abstraction are off threefold on average, which passed. Its 12 other rates are off twentyfold, and their changes between like cases by 106%, which missed. The worst are its only two of transition metals: Ti(NMe2)4 with NH3 is ten million times too slow, for no known reason, and Fe(CO)4 with H2, which changes spin, 20,000 times too fast. Its 20 activation energies are off by 7 kJ/mol (42%), which missed. In that order CCSD(T), which lacks that Ti case, is off by 6%, 16%, elevenfold, eightfold and 21%. Four more cases have no calculated rate. Nearly all the rates are of silanes and germanes, and none is of Mo, W, Ru, Rh or Ir, nor of an exchange between centres, a silylation, an addition to an oxo or a transfer of O.", "In 47 random cases with a rate, most of them small, a separate search from other random starts gave one over ten times higher in 1 (2%), by 300,000 times, and over ten times lower in 2.", "DFT refines only the potential's lowest saddle for a stage, unless that fails. "], "molecules": {"Ir(CH2CHCH2)(CO)2": {"spin": "singlet", "charges_e": ["Ir -0.00"], "dipole_D": 2.63, "symmetry_number": 1}, "H2O": {"spin": "singlet", "reacting_bonds": ["O–H 0.96 Å, order 1.00"], "dipole_D": 2.05, "symmetry_number": 2}, "IrH(CH2CHCH2)(OH)(CO)2": {"spin": "singlet", "reacting_bonds": ["Ir–O 2.04 Å, order 0.71", "Ir–H 1.60 Å, order 0.83"], "charges_e": ["Ir +0.19"], "dipole_D": 2.25, "symmetry_number": 1}}, "the_parted_bond_in_the_product": "O–H 2.56 Å, order 0.02", "reaction_enthalpy_at_298_K_kJ_mol": {"ωB97M-V": 22.3, "PW6B95-D3(BJ)": 36.4, "PBE0-D3(BJ)": 31.0, "r²SCAN-D4": 14.2, "CCSD(T)": 24.8, "range": "22.2 kJ/mol, 86% of their mean size", "signs": "agree"}, "of_which_zero_point_kJ_mol": 7.0, "reaction_entropy_at_298_K_J_mol_K": -156.2, "ωB97M-V_reaction_free_energy_at_1_bar_kJ_mol": {"100 °C": 80.5, "200 °C": 95.8, "300 °C": 111.0, "400 °C": 125.9}, "paths": [{"whole_spin": "singlet", "tries": 240, "path": "The lowest found. A lower one may exist.", "stages": [{"saddle_between": "the reactants' complex and the product, by descents on the potential, whose saddle is like this one", "imaginary_mode_cm-1": "1280i", "enthalpy_over_the_free_reactants_at_298_K_kJ_mol": {"ωB97M-V": 142.6, "PW6B95-D3(BJ)": 150.4, "PBE0-D3(BJ)": 139.9, "r²SCAN-D4": 118.5, "CCSD(T)": 141.3, "range": "31.9 kJ/mol, 23% of their mean size", "signs": "agree"}, "of_which_zero_point_kJ_mol": -0.9, "entropy_at_298_K_J_mol_K": -151.5, "parting": ["O–H 1.42 Å, order 0.33"], "forming": ["Ir–O 2.19 Å, order 0.47", "Ir–H 1.64 Å, order 0.60"], "charge_on_the_first_reactants_atoms_e": 0.11, "structure_Å": "Ir 0.00 0.00 0.00; C 1.27 -0.08 -1.74; H 0.86 -0.13 -2.75; H 2.00 -0.86 -1.50; C 1.48 1.23 -1.17; H 1.05 2.10 -1.68; C 1.90 1.38 0.15; H 2.52 0.60 0.61; H 1.90 2.36 0.62; C -1.52 0.40 -0.99; O -2.45 0.65 -1.62; C -0.89 0.22 1.68; O -1.43 0.32 2.68; O 1.34 -1.59 0.69; H 0.05 -1.63 0.09; H 1.15 -1.81 1.61"}]}], "rates": {"°C": [100, 200, 300, 400], "log10_rate_constant_cm3_per_molecule_and_s": {"ωB97M-V": [-33.7, -29.5, -26.7, -24.7], "PW6B95-D3(BJ)": [-34.8, -30.4, -27.4, -25.3], "PBE0-D3(BJ)": [-33.4, -29.2, -26.5, -24.5], "r²SCAN-D4": [-30.4, -26.9, -24.5, -22.8], "CCSD(T)": [-33.5, -29.4, -26.6, -24.6], "range": [4.4, 3.5, 2.9, 2.5]}, "ωB97M-V_log10_chance_per_collision": [-24.5, -20.3, -17.5, -15.6], "ωB97M-V_limited_at_300_°C_by": "a saddle", "ωB97M-V_tunnelling_factor_at_the_highest_saddle": [3.6, 2.1, 1.6, 1.4]}, "doubts": ["A single product has to lose its energy in collisions, so at a reactor's low pressure the rate can be far lower, or the product may fall apart in another way."], "run_times": ["search over shapes, conformers and spins, with the learned potential OrbMol-v2, 3 runs (3 to 16 atoms): 13 to 88 s each on 4 vCPUs (Intel Xeon).", "ωB97X-D3(BJ) relaxations and vibrations, and single points in four functionals, in PySCF, 2 runs (13 to 16 atoms): 795 to 1,779 s each on 8 vCPUs (AMD EPYC).", "ωB97X-D3(BJ) relaxations and vibrations, and single points in four functionals, in PySCF (3 atoms): 18 s on 4 vCPUs (AMD EPYC).", "search for a reaction's path, with the learned potential OrbMol-v2, 3 runs (16 atoms): 281 to 560 s each on 16 vCPUs (AMD EPYC, Intel Xeon).", "ωB97X-D3(BJ) saddle search and vibrations, and single points in four functionals, in PySCF (16 atoms): 921 s on 8 vCPUs (Intel Xeon).", "CCSD(T) in a triple-zeta basis, and MP2 in that and a quadruple-zeta one, in PySCF, 2 runs (16 atoms): 4,926 to 4,972 s each on 32 vCPUs (AMD EPYC).", "CCSD(T) in a triple-zeta basis, and MP2 in that and a quadruple-zeta one, in PySCF (13 atoms): 3,160 s on 16 vCPUs (Intel Xeon).", "CCSD(T) in a triple-zeta basis, and MP2 in that and a quadruple-zeta one, in PySCF (3 atoms): 5 s on 4 vCPUs (AMD EPYC)."]}